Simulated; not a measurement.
{"reaction": "MoHCp(CO)3 + Al(CH3)3 → MoH(CH3)(CO)3 + Al(CH3)2Cp", "what": "Exchange of ligands in the gas: Cp on Mo changes places with CH3 on the Al of Al(CH3)3.", "abbreviations": {"Cp": "cyclopentadienyl, C5H5"}, "about": "One reaction of two uncharged molecules in the gas. The first is a precursor for atomic layer or chemical vapour deposition, a fragment of one or the product of its earlier exchanges, and the other a co-reactant, etchant, by-product or radical that it may meet. Such reactions run where doses overlap, and are only analogues of those on a surface. The reaction was listed by rule, so the same pair may react faster in another way, and its molecules may never have been made. Each is taken as a monomer, though some, such as BH3 and many of Al's, dimerise. Formulas show which atoms are joined, and no multiple bonds.", "method": {"program": "PySCF 2.15.1, in Gaussian basis sets with density fitting. Elements beyond Kr have scalar-relativistic core potentials, and lighter ones no relativity.", "search": "The learned potential OrbMol-v2 searched each molecule's shapes, conformers and spins. It sought the path from random guesses with the bonds half made, and by drawing the free molecules together, and followed each saddle down on both sides. Isomers of one complex are taken to interconvert freely.", "structures": "The lowest few forms of each molecule and the lowest path's saddles were relaxed in ωB97X-D3(BJ), in def2-TZVP with def2-SVP on C and H. So were that path's intermediates, and the reactants' complex and the deepest one where the potential binds them by over 34 kJ/mol, in one whole spin. That functional also gave the harmonic vibrations (by finite differences), the dipoles, the Mayer bond orders and the Hirshfeld charges, whose free atoms are spherical, spin-restricted Hartree–Fock ones. A structure that is marked as repeated is ωB97X-V's instead, as are its vibrations.", "energies": "Single points on those structures in def2-TZVPD, with no counterpoise correction. ωB97M-V is the main method, and each molecule has the spin that is lowest in it. Open shells are unrestricted, and so is a singlet saddle, pair's complex or molecule with a partly filled d shell, where ωB97X-D3(BJ) finds that lower. Those states were tested for stability only in that functional, from which the others start. The d⁰ molecules of Cr, Ru and Os were tested too, unless a doubt says otherwise, but are taken as open shells only where all four functionals prefer that by 8 kJ/mol or more, since exact exchange favours it. Other singlet molecules are restricted and untested. r²SCAN has no exact exchange, and usually puts barriers too low. Spin–orbit coupling is left out, but for the levels of free O, OH and halogen atoms, which are from separate first-order PBE0 runs in our DFT code.", "thermal_terms": "Ideal gases at 1 bar, of rigid rotors with unscaled harmonic vibrations, each in one conformer. The entropy of modes under about 100 cm⁻¹ is damped by Grimme's formula. All the methods share these terms.", "rates": "Transition-state theory from the free reactants over each saddle, with Eckart's tunnelling. That is in series with their meeting, as hard spheres 5 Å across, and with the products' parting, by detailed balance with such a meeting (or for a single product, with its falling apart at kT/h). They're forward rates, in the limit of high pressure, with any complex in a steady state. An error of 10 kJ/mol changes one eightfold at 300 °C. The shared entropies' error can be tenfold too, and isn't in the spread."}, "known_errors": ["Against measurements on small molecules, ωB97M-V missed three of our five marks. Its reaction enthalpies are off by 7 kJ/mol on average (8%) in 27 cases with no transition metal, which passed, and by 20 (24%) in 14 with one, which missed. Its 16 rates of abstraction are off threefold on average, which passed. Its 12 other rates are off twentyfold, and their changes between like cases by 106%, which missed. The worst are its only two of transition metals: Ti(NMe2)4 with NH3 is ten million times too slow, for no known reason, and Fe(CO)4 with H2, which changes spin, 20,000 times too fast. Its 20 activation energies are off by 7 kJ/mol (42%), which missed. In that order CCSD(T), which lacks that Ti case, is off by 6%, 16%, elevenfold, eightfold and 21%. Four more cases have no calculated rate. Nearly all the rates are of silanes and germanes, and none is of Mo, W, Ru, Rh or Ir, nor of an exchange between centres, a silylation, an addition to an oxo or a transfer of O.", "In 47 random cases with a rate, most of them small, a separate search from other random starts gave one over ten times higher in 1 (2%), by 300,000 times, and over ten times lower in 2.", "DFT refines only the potential's lowest saddle for a stage, unless that fails. "], "molecules": {"MoHCp(CO)3": {"spin": "singlet", "reacting_bonds": ["Mo–C 2.31 Å, order 0.43; summed over that group's 5 donor atoms, 1.96"], "charges_e": ["Mo +0.30"], "dipole_D": 3.69, "symmetry_number": 1}, "Al(CH3)3": {"spin": "singlet", "reacting_bonds": ["Al–C 1.96 Å, order 1.05"], "dipole_D": 0.01, "symmetry_number": 6}, "MoH(CH3)(CO)3": {"spin": "singlet", "reacting_bonds": ["Mo–C 2.10 Å, order 0.95"], "charges_e": ["Mo +0.44"], "dipole_D": 2.91, "symmetry_number": 1}, "Al(CH3)2Cp": {"spin": "singlet", "reacting_bonds": ["Al–C 2.26 Å, order 0.42; summed over that group's 5 donor atoms, 1.88"], "charges_e": ["Al +0.50"], "dipole_D": 0.93, "symmetry_number": 1}}, "reaction_enthalpy_at_298_K_kJ_mol": {"ωB97M-V": 256.5, "PW6B95-D3(BJ)": 246.4, "PBE0-D3(BJ)": 244.1, "r²SCAN-D4": 236.5, "range": "20.0 kJ/mol, 8% of their mean size", "signs": "agree"}, "of_which_zero_point_kJ_mol": -7.3, "reaction_entropy_at_298_K_J_mol_K": 27.9, "ωB97M-V_reaction_free_energy_at_1_bar_kJ_mol": {"100 °C": 245.8, "200 °C": 242.4, "300 °C": 238.9, "400 °C": 235.3}, "paths": [{"whole_spin": "singlet", "tries": 64, "path": "The lowest found. A lower one may exist.", "stages": [{"repeated": "So it was repeated in ωB97X-V, which gave any structure and vibrations here.", "no_barrier": "On the potential the free products can fall together into the reactants' complex with no barrier. ωB97X-V single points at 23 places on that approach, from +12 to -150 kJ/mol over those molecules in their lowest spins (with the zero of the first run), show none over 4 kJ/mol, though one between two of them wouldn't show, and that functional and basis tend to bind more than ωB97M-V does."}], "lowest_complexes_found": [{"what": "the reactants' complex", "enthalpy_over_the_free_reactants_at_298_K_kJ_mol": {"ωB97M-V": -38.9, "PW6B95-D3(BJ)": -40.8, "PBE0-D3(BJ)": -37.6, "r²SCAN-D4": -34.3, "range": "6.5 kJ/mol, 17% of their mean size", "signs": "agree"}, "entropy_at_298_K_J_mol_K": -170.1, "parting": ["Mo–C 2.30 Å, order 0.47; summed over that group's 5 donor atoms, 2.13", "Al–C 1.97 Å, order 1.06"], "forming": ["Mo–C 4.07 Å, order 0.00", "Al–C 3.45 Å, order 0.00"], "other_bonds_between_the_two": ["H–Al 1.93 Å, order 0.15"], "charge_on_the_first_reactants_atoms_e": 0.24}]}], "rates": {"no_saddle": "The methods enter only by the reaction's free energy, so their agreement says nothing of the rate's error.", "°C": [100, 200, 300, 400], "log10_rate_constant_cm3_per_molecule_and_s": {"ωB97M-V": [-44.0, -36.3, -31.3, -27.7], "PW6B95-D3(BJ)": [-42.6, -35.2, -30.4, -26.9], "PBE0-D3(BJ)": [-42.3, -34.9, -30.1, -26.8], "r²SCAN-D4": [-41.2, -34.1, -29.5, -26.2], "range": [2.8, 2.2, 1.8, 1.5]}, "ωB97M-V_log10_chance_per_collision": [-34.5, -26.8, -21.8, -18.3], "ωB97M-V_limited_at_300_°C_by": "the products' parting, so this is only a ceiling, and the need to line up can make the real rate far lower"}, "run_times": ["search over shapes, conformers and spins, with the learned potential OrbMol-v2, 4 runs (12 to 19 atoms): 26 to 160 s each on 4 vCPUs (AMD EPYC).", "ωB97X-D3(BJ) relaxations and vibrations, and single points in four functionals, in PySCF, 2 runs (18 to 19 atoms): 802 to 3,299 s each on 8 vCPUs (AMD EPYC).", "ωB97X-D3(BJ) relaxations and vibrations, and single points in four functionals, in PySCF (13 atoms): 320 s on 4 vCPUs (AMD EPYC).", "ωB97X-D3(BJ) relaxations and vibrations, and single points in four functionals, in PySCF (12 atoms): 1,102 s on 16 vCPUs (AMD EPYC).", "search for a reaction's path, with the learned potential OrbMol-v2 (31 atoms): 1,508 s on 16 vCPUs (AMD EPYC).", "ωB97X-D3(BJ) single points along a path, and a saddle search from its top, in PySCF (31 atoms): 4,690 s on 16 vCPUs (AMD EPYC).", "ωB97X-V single points along a path, in PySCF (31 atoms): 8,084 s on 32 vCPUs (AMD EPYC).", "ωB97X-D3(BJ) relaxation of a complex, its vibrations, and single points in four functionals, in PySCF (31 atoms): 10,314 s on 16 vCPUs (AMD EPYC)."]}